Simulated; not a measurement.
{"formula": "EuMnH5", "space_group": "Pnma", "property": "magnetic ground state among collinear orders", "method": {"name": "r²SCAN", "program": "dft", "known_error": "On metals of V to Ni other than oxides and halides in our tests, it told rightly whether a magnet has a net moment or is an antiferromagnet in 82 of 96, made strong magnets' net moments 14% too large on average, and gave moments to 13 of 22 that have no magnetic order. Its competing phases and elements may have used any of our builds. Put on one zero, their energies agreed within 0.13 meV per atom in nine of ten, but about one magnetic run in fifty ended in another state."}, "notes": ["The moments are spins alone, and a site's is that within a sphere whose radius is about 0.4 of its atom's shortest bond.", "The polarisation is averaged over about 0.1 eV.", "Moments that are too large can reverse the polarisation's sign, as they do in iron.", "r²SCAN can make the volume of a compound of divalent Eu 5% too small.", "In our tests r²SCAN made most magnetic metals' net moments too large, a few by over half. A weak moment can be several times too large, and even a large one may not be real."], "caution": "Some of these results are doubtful; see the notes after them.", "structure": {"cell": {"a": 4.344, "b": 4.81, "c": 11.607}, "sites": [["Eu", "4c", 0.238, 0.25, 0.1015], ["Mn", "4c", 0.2083, 0.25, 0.8222], ["H", "4c", 0.4273, 0.25, 0.5891], ["H", "8d", 0.0101, 0.5329, 0.2534], ["H", "8d", 0.2028, 0.5097, 0.4175]], "relaxed_in": "r²SCAN", "starting_structure": "a guess, made by putting other elements into another crystal's structure, and relaxing or resizing it with learned potentials"}, "values": {"magnetic_order": "ferrimagnetic", "kind_of_order_is_decided_in_this_method": false, "net_moment_μB_per_formula_unit": 5.02, "magnetisation_T": 0.96, "site_moments_μB": {"Eu": 6.54, "Mn": -1.47}, "spin_polarisation_at_fermi_level_percent": 91, "list_of_orders": [{"order": "the ground state's order (spins opposed in none of the Mn–Mn pairs at 2.73 Å, none at 4.83 Å, none at 5.18 Å and all of the Eu–Mn pairs at 3.24 Å)", "energy_meV_per_magnetic_atom": -6.6}, {"order": "spins opposed in none of the Mn–Mn pairs at 2.73 Å, all at 4.83 Å, half at 5.18 Å and 2/3 of the Eu–Mn pairs at 3.24 Å", "energy_meV_per_magnetic_atom": -5.8}, {"order": "spins opposed in none of the Mn–Mn pairs at 2.73 Å, none at 4.83 Å, all at 5.18 Å and 2/3 of the Eu–Mn pairs at 3.24 Å", "energy_meV_per_magnetic_atom": -5.1}, {"order": "parallel spins", "energy_meV_per_magnetic_atom": 0}, {"order": "spins opposed in all of the Mn–Mn pairs at 2.73 Å, none at 4.83 Å, none at 5.18 Å and none of the Eu–Mn pairs at 3.24 Å (2.2 μB on Mn)", "energy_meV_per_magnetic_atom": 56}]}, "ground_state": {"method": "r²SCAN", "program": "dft", "energy_above_hull_meV_per_atom": 0}, "notes_on_the_results": {"notes": ["By their coarse meshes of k-points, the list's energies can be several meV off.", "The magnetic order is undecided, since the lowest states are too close to rank with confidence. One of them has a net moment of 7.0 μB per formula unit, and the values are for another. Spins are parallel out to 2.74 Å, and opposed in all of the Eu–Mn pairs at 3.21 Å and in all at 3.24 Å.", "This is the lowest state found from 60 collinear starts. The list's distances and energies, per Eu or Mn atom, are from rougher runs with fewer k-points, on the structure relaxed from parallel spins. With the two compared states relaxed and with the full k-points, this state lies 19.0 meV per Eu or Mn atom below parallel spins. The list leaves out further states, from −5.0 up.", "r²SCAN puts europium's filled 4f states too high, which often closes a gap, and then makes its magnetic order and spin polarisation unreliable. In that functional the crystal's electrons nearly fill whole bands, so the real one may well be a semiconductor."]}}